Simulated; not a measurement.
{"series": "Diffusion of Ga along grain boundaries of Al (fcc)", "what_changes": "the boundary", "about": "These values are gathered from the members' own records, and the series may have further members that aren't given here. A pair of members is compared in the methods that have both. The methods disagree on it if two put it in opposite orders, each by more than any stated margin, and it's otherwise too close to tell if one is within that margin. Signs are counted likewise. A percentage is null where the mean size is within the margin. Agreement between methods doesn't show that they're right.", "quantities": [{"quantity": "activation energy in the easiest direction, in eV", "methods_and_checks": ["r²SCAN forms and saddles in the DFT code, from a learned potential's search, with the other methods as single points on those structures, scaled to their own lattices. They're at 0 K, with one defect in a small periodic cell. Each activation energy counts from the lowest state in its own cell, so a boundary that binds the mover can have a higher one than the crystal and still carry more. H, B, C, N and O were made to travel only as interstitials. This sort missed its lab check, of activation energies in metals. Differences between guests in one metal were off by 0.41 eV, or 148% of their measured size. Differences between metals' self-diffusion were off by 0.50 eV, or 54% of their measured size. Most guests' measurements are of the triple product, which includes segregation, and were compared with the route's top over the guest in the perfect crystal. The median of three of our higher-energy boundaries stood for a polycrystal. Each was taken in its easiest direction, though a real polycrystal needs the harder ones too."], "members": [{"member": "Σ3 (111)[1-10] symmetric tilt boundary", "r²SCAN": 1.36, "PBEsol": 1.24, "RPBE": 1.09}, {"member": "Σ11 (113)[1-10] symmetric tilt boundary", "r²SCAN": 0.97, "PBEsol": 0.89, "RPBE": 0.77}, {"member": "Σ3 (112)[1-10] symmetric tilt boundary", "r²SCAN": 1.04, "PBEsol": 0.87, "RPBE": 0.85}, {"member": "Σ9 (221)[1-10] symmetric tilt boundary", "r²SCAN": 0.82, "PBEsol": 0.77, "RPBE": 0.68}, {"member": "Σ5 (310)[001] symmetric tilt boundary", "r²SCAN": 0.74, "PBEsol": 0.55, "RPBE": 0.56}, {"member": "Σ7 (321)[-111] symmetric tilt boundary", "r²SCAN": 0.91, "PBEsol": 0.89, "RPBE": 0.77}, {"member": "Σ5 (210)[001] symmetric tilt boundary", "r²SCAN": 0.74, "PBEsol": 0.54, "RPBE": 0.54}], "agreement": {"margin": 0.05, "all methods": {"on_each_member's_sign": {"agree": 7, "disagree": 0}, "on_each_pair's_order": {"agree": 17, "disagree": 0, "too_close_to_tell": 4}}, "PBEsol against r²SCAN": {"on_each_member's_sign": {"agree": 7, "disagree": 0}, "on_each_pair's_order": {"agree": 17, "disagree": 0, "too_close_to_tell": 4}, "mean_difference": -0.119, "mean_absolute_difference_as_percent_of_the_mean_size": 12.6, "mean_absolute_difference_in_changes_between_members_as_percent_of_their_mean_size": 34.9}, "RPBE against r²SCAN": {"on_each_member's_sign": {"agree": 7, "disagree": 0}, "on_each_pair's_order": {"agree": 19, "disagree": 0, "too_close_to_tell": 2}, "mean_difference": -0.189, "mean_absolute_difference_as_percent_of_the_mean_size": 20.1, "mean_absolute_difference_in_changes_between_members_as_percent_of_their_mean_size": 20.3}}}, {"quantity": "segregation energy of the lowest state, in eV (negative where it's bound)", "methods_and_checks": ["r²SCAN forms and saddles in the DFT code, from a learned potential's search, with the other methods as single points on those structures, scaled to their own lattices. They're at 0 K, with one defect in a small periodic cell. Each activation energy counts from the lowest state in its own cell, so a boundary that binds the mover can have a higher one than the crystal and still carry more. H, B, C, N and O were made to travel only as interstitials. This sort missed its lab check, of activation energies in metals. Differences between guests in one metal were off by 0.41 eV, or 148% of their measured size. Differences between metals' self-diffusion were off by 0.50 eV, or 54% of their measured size. Most guests' measurements are of the triple product, which includes segregation, and were compared with the route's top over the guest in the perfect crystal. The median of three of our higher-energy boundaries stood for a polycrystal. Each was taken in its easiest direction, though a real polycrystal needs the harder ones too."], "members": [{"member": "Σ3 (111)[1-10] symmetric tilt boundary", "r²SCAN": -0.03, "PBEsol": -0.03, "RPBE": -0.03}, {"member": "Σ11 (113)[1-10] symmetric tilt boundary", "r²SCAN": -0.14, "PBEsol": -0.1, "RPBE": -0.1}, {"member": "Σ3 (112)[1-10] symmetric tilt boundary", "r²SCAN": -0.18, "PBEsol": -0.1, "RPBE": -0.12}, {"member": "Σ9 (221)[1-10] symmetric tilt boundary", "r²SCAN": -0.21, "PBEsol": -0.16, "RPBE": -0.16}, {"member": "Σ5 (310)[001] symmetric tilt boundary", "r²SCAN": -0.25, "PBEsol": -0.17, "RPBE": -0.17}, {"member": "Σ7 (321)[-111] symmetric tilt boundary", "r²SCAN": -0.29, "PBEsol": -0.21, "RPBE": -0.18}, {"member": "Σ5 (210)[001] symmetric tilt boundary", "r²SCAN": -0.28, "PBEsol": -0.21, "RPBE": -0.2}], "agreement": {"margin": 0.05, "all methods": {"on_each_member's_sign": {"agree": 6, "disagree": 0, "too_close_to_tell": 1}, "on_each_pair's_order": {"agree": 12, "disagree": 0, "too_close_to_tell": 9}}, "PBEsol against r²SCAN": {"on_each_member's_sign": {"agree": 6, "disagree": 0, "too_close_to_tell": 1}, "on_each_pair's_order": {"agree": 13, "disagree": 0, "too_close_to_tell": 8}, "mean_difference": 0.0571, "mean_absolute_difference_as_percent_of_the_mean_size": 29.0, "mean_absolute_difference_in_changes_between_members_as_percent_of_their_mean_size": 31.0}, "RPBE against r²SCAN": {"on_each_member's_sign": {"agree": 6, "disagree": 0, "too_close_to_tell": 1}, "on_each_pair's_order": {"agree": 12, "disagree": 0, "too_close_to_tell": 9}, "mean_difference": 0.06, "mean_absolute_difference_as_percent_of_the_mean_size": 30.4, "mean_absolute_difference_in_changes_between_members_as_percent_of_their_mean_size": 38.9}}}, {"quantity": "activation energy in the easiest direction less the perfect crystal's, in eV", "methods_and_checks": ["r²SCAN forms and saddles in the DFT code, from a learned potential's search, with the other methods as single points on those structures, scaled to their own lattices. They're at 0 K, with one defect in a small periodic cell. Each activation energy counts from the lowest state in its own cell, so a boundary that binds the mover can have a higher one than the crystal and still carry more. H, B, C, N and O were made to travel only as interstitials. This sort missed its lab check, of activation energies in metals. Differences between guests in one metal were off by 0.41 eV, or 148% of their measured size. Differences between metals' self-diffusion were off by 0.50 eV, or 54% of their measured size. Most guests' measurements are of the triple product, which includes segregation, and were compared with the route's top over the guest in the perfect crystal. The median of three of our higher-energy boundaries stood for a polycrystal. Each was taken in its easiest direction, though a real polycrystal needs the harder ones too."], "members": [{"member": "Σ3 (111)[1-10] symmetric tilt boundary", "r²SCAN": -0.06, "PBEsol": -0.08, "RPBE": -0.08}, {"member": "Σ11 (113)[1-10] symmetric tilt boundary", "r²SCAN": -0.44, "PBEsol": -0.43, "RPBE": -0.39}, {"member": "Σ3 (112)[1-10] symmetric tilt boundary", "r²SCAN": -0.38, "PBEsol": -0.45, "RPBE": -0.32}, {"member": "Σ9 (221)[1-10] symmetric tilt boundary", "r²SCAN": -0.59, "PBEsol": -0.55, "RPBE": -0.49}, {"member": "Σ5 (310)[001] symmetric tilt boundary", "r²SCAN": -0.68, "PBEsol": -0.77, "RPBE": -0.61}, {"member": "Σ7 (321)[-111] symmetric tilt boundary", "r²SCAN": -0.5, "PBEsol": -0.43, "RPBE": -0.4}, {"member": "Σ5 (210)[001] symmetric tilt boundary", "r²SCAN": -0.67, "PBEsol": -0.78, "RPBE": -0.63}], "agreement": {"margin": 0.05, "all methods": {"on_each_member's_sign": {"agree": 7, "disagree": 0}, "on_each_pair's_order": {"agree": 17, "disagree": 0, "too_close_to_tell": 4}}, "PBEsol against r²SCAN": {"on_each_member's_sign": {"agree": 7, "disagree": 0}, "on_each_pair's_order": {"agree": 17, "disagree": 0, "too_close_to_tell": 4}, "mean_difference": -0.0243, "mean_absolute_difference_as_percent_of_the_mean_size": 12.3, "mean_absolute_difference_in_changes_between_members_as_percent_of_their_mean_size": 34.0}, "RPBE against r²SCAN": {"on_each_member's_sign": {"agree": 7, "disagree": 0}, "on_each_pair's_order": {"agree": 19, "disagree": 0, "too_close_to_tell": 2}, "mean_difference": 0.0571, "mean_absolute_difference_as_percent_of_the_mean_size": 13.3, "mean_absolute_difference_in_changes_between_members_as_percent_of_their_mean_size": 19.3}}}, {"quantity": "activation energy of that mover's dilute flux in the easiest direction less the perfect crystal's, in eV (with the segregation energy counted)", "methods_and_checks": ["r²SCAN forms and saddles in the DFT code, from a learned potential's search, with the other methods as single points on those structures, scaled to their own lattices. They're at 0 K, with one defect in a small periodic cell. Each activation energy counts from the lowest state in its own cell, so a boundary that binds the mover can have a higher one than the crystal and still carry more. H, B, C, N and O were made to travel only as interstitials. This sort missed its lab check, of activation energies in metals. Differences between guests in one metal were off by 0.41 eV, or 148% of their measured size. Differences between metals' self-diffusion were off by 0.50 eV, or 54% of their measured size. Most guests' measurements are of the triple product, which includes segregation, and were compared with the route's top over the guest in the perfect crystal. The median of three of our higher-energy boundaries stood for a polycrystal. Each was taken in its easiest direction, though a real polycrystal needs the harder ones too."], "members": [{"member": "Σ3 (111)[1-10] symmetric tilt boundary", "r²SCAN": -0.09, "PBEsol": -0.1, "RPBE": -0.1}, {"member": "Σ11 (113)[1-10] symmetric tilt boundary", "r²SCAN": -0.58, "PBEsol": -0.54, "RPBE": -0.49}, {"member": "Σ3 (112)[1-10] symmetric tilt boundary", "r²SCAN": -0.56, "PBEsol": -0.55, "RPBE": -0.43}, {"member": "Σ9 (221)[1-10] symmetric tilt boundary", "r²SCAN": -0.81, "PBEsol": -0.71, "RPBE": -0.65}, {"member": "Σ5 (310)[001] symmetric tilt boundary", "r²SCAN": -0.93, "PBEsol": -0.94, "RPBE": -0.78}, {"member": "Σ7 (321)[-111] symmetric tilt boundary", "r²SCAN": -0.79, "PBEsol": -0.64, "RPBE": -0.58}, {"member": "Σ5 (210)[001] symmetric tilt boundary", "r²SCAN": -0.95, "PBEsol": -0.99, "RPBE": -0.82}], "agreement": {"margin": 0.05, "all methods": {"on_each_member's_sign": {"agree": 7, "disagree": 0}, "on_each_pair's_order": {"agree": 18, "disagree": 0, "too_close_to_tell": 3}}, "PBEsol against r²SCAN": {"on_each_member's_sign": {"agree": 7, "disagree": 0}, "on_each_pair's_order": {"agree": 18, "disagree": 0, "too_close_to_tell": 3}, "mean_difference": 0.0343, "mean_absolute_difference_as_percent_of_the_mean_size": 7.6, "mean_absolute_difference_in_changes_between_members_as_percent_of_their_mean_size": 23.7}, "RPBE against r²SCAN": {"on_each_member's_sign": {"agree": 7, "disagree": 0}, "on_each_pair's_order": {"agree": 18, "disagree": 0, "too_close_to_tell": 3}, "mean_difference": 0.123, "mean_absolute_difference_as_percent_of_the_mean_size": 18.7, "mean_absolute_difference_in_changes_between_members_as_percent_of_their_mean_size": 23.1}}}]}